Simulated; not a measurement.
{"formula": "Fr2NbI2Br4", "space_group": "I4/mmm", "property": "magnetic ground state among collinear orders", "method": {"name": "r²SCAN+rVV10", "program": "dft", "known_error": "On insulators without a U in our tests, it told rightly whether a magnet has a net moment or is an antiferromagnet in 124 of 135, missed measured ordered moments by 0.4 μB on average, and gave an order to 9 of 22 that really have none."}, "notes": ["The moments are spins alone, and a site's is that within a sphere whose radius is about 0.4 of its atom's shortest bond. That holds only a third to three quarters of a 4d or 5d ion's spin.", "The values with spin–orbit coupling rest on a further run, with no atom moved and the spins started along c. All the others leave it out.", "Nearly all the compounds of Fr from which the hull is built are copies of like elements' compounds, so a missing competing phase is likelier than usual.", "Without a U, the gap in r²SCAN+rVV10 of a compound with moments on an open d shell can be several times too narrow."], "caution": "Some of these results are doubtful; see the notes after them.", "structure": {"cell": {"a": 7.909, "c": 11.002}, "sites": [["Fr", "4d", 0, 0.5, 0.25], ["Nb", "2a", 0, 0, 0], ["I", "4e", 0, 0, 0.2572], ["Br", "8h", 0.2308, 0.2308, 0]], "relaxed_in": "r²SCAN+rVV10", "starting_structure": "a guess, made by putting other elements into another crystal's structure, with its cell estimated from like compounds, by learned potentials and a fit to DFT's volumes"}, "values": {"magnetic_order": "ferromagnetic", "kind_of_order_is_decided_in_this_method": false, "net_moment_μB_per_formula_unit": 1.0, "magnetisation_T": 0.034, "site_moments_μB": {"Nb": 0.68}, "with_spin_orbit": {"sizes_of_spin_moments_μB": {"Nb": 0.68}, "net_spin_moment_μB_per_formula_unit": 1.0}, "without_it_on_the_same_k_points": {"sizes_of_spin_moments_μB": {"Nb": 0.68}, "net_spin_moment_μB_per_formula_unit": 1.0}, "list_of_orders_from_another_structure_or_filling": [{"order": "spins opposed in half of the Nb–Nb pairs at 7.79 Å", "energy_meV_per_magnetic_atom": -22}, {"order": "parallel spins", "energy_meV_per_magnetic_atom": 0}, {"order": "spins opposed in all of the Nb–Nb pairs at 7.79 Å", "energy_meV_per_magnetic_atom": 71}, {"order": "no moments", "energy_meV_per_magnetic_atom": 278}]}, "ground_state": {"method": "r²SCAN+rVV10", "program": "dft", "energy_above_hull_meV_per_atom": 5}, "notes_on_the_results": {"notes": ["By their coarse meshes of k-points, the list's energies can be several meV off.", "The magnetic order is undecided, since the lowest states are too close to rank with confidence. One of them has opposed spins and no net moment, and the values are for another.", "This is the lowest state found from six collinear starts. The list's distances and energies, per Nb, are from rougher runs with fewer k-points, on the structure to which parallel spins first relaxed. With the two compared states relaxed and with the full k-points, the best other state lies 0.2 meV per Nb higher.", "Parallel spins gain 51 meV per Nb on leaving the crystal's symmetry, under which the electrons share a degenerate level's orbitals equally. That comes from filling some of those orbitals rather than others, together with the distortion, and mostly from the filling if the atoms hardly move.", "A distortion to a lower symmetry strains the crystal by up to 2.8% and shifts atoms by up to 0.04 Å, which is averaged out in the structure that is given. Before that averaging, Nb has 4 Br (2 at 2.55 and 2 at 2.61 Å).", "The list is from before parallel spins gained 51 meV per Nb, so its differences hold much of that gain, and aren't couplings of the spins."]}}